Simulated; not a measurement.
{"formula": "Pd5Pt", "space_group": "C2/m", "property": "plasma frequency and Fermi velocity", "method": {"name": "r²SCAN", "program": "The DFT code and BoltzTraP2 26.3.1", "known_error": "In our tests on 28 metals, its plasma frequencies missed the measured ones by 13% in the median and were mostly too high, most of all in the magnets Fe and FeSn, at 1.7 and 2.6 times the measured."}, "notes": ["The sums over the Fermi surface are at 300 K, without spin–orbit coupling. The plasma frequency is Drude's, unscreened. All electrons are taken to have one mean free path λ, which isn't calculated. Correlations that make electrons heavier are left out.", "These are the figures of the magnetic order that is given, and can change much with that order.", "The remaining notes are on the crystal's structure and ground state.", "The magnetic orders were compared without spin–orbit coupling, which is strong on Pt, and can change which is lowest."], "caution": "Some of these results are doubtful; see the notes after them.", "structure": {"cell": {"a": 4.797, "b": 8.311, "c": 4.792, "beta": 109.36}, "sites": [["Pd", "2a", 0, 0, 0], ["Pd", "4g", 0, 0.3346, 0], ["Pd", "4h", 0, 0.1671, 0.5], ["Pt", "2d", 0, 0.5, 0.5]], "relaxed_in": "r²SCAN", "starting_structure": "a guess, made by putting other elements into another crystal's structure, and relaxing or resizing it with learned potentials"}, "values": {"plasma_frequency_eV": 6.08, "rms_fermi_velocity_1e5_m_per_s": 3.89, "resistivity_times_mean_free_path_1e-16_ohm_m2": 6.67, "lowest_plasma_frequency_eV": 5.81, "highest_plasma_frequency_eV": 6.21, "resistivity_times_mean_free_path_along_best_axis_1e-16_ohm_m2": 6.3, "resistivity_times_mean_free_path_along_worst_axis_1e-16_ohm_m2": 7.12, "spin_polarisation_of_current_percent": -7}, "ground_state": {"method": "r²SCAN", "program": "dft", "energy_above_hull_meV_per_atom": 2, "magnetic_order": "ferromagnetic"}, "notes_on_the_results": {"notes": ["The plasma frequency is 6.21 eV along b, 6.21 normal to the bc plane and 5.81 along c, with a root mean square of 6.08.", "The resistivity times λ is 6.30 × 10⁻¹⁶ Ω m² at 6° from the normal to the bc plane, 6.64 along b and 7.12 at 6° from c, with a harmonic mean of 6.67.", "The mean plasma frequency is 4.15 eV for the majority spin and 4.43 eV for the minority spin, which add in squares. In these sums the two spins have 0.28 and 1.13 states per eV and atom, with root-mean-square velocities of 5.98 and 3.17 × 10⁵ m/s. With one relaxation time, the current's spin polarisation is 7%, in favour of the minority spin.", "These figures aren't quite converged: between the two densest k-meshes that were used, the lowest, the middle and the highest plasma frequency differ by 0.19, 0.20 and 0.19 eV, and their root mean square by 3%.", "A check of the slopes at some points suggests that the interpolation makes the plasma frequency about 5% too low.", "The remaining notes are on the crystal's structure and ground state.", "DFT often gives a metal weak moments that the real one lacks, so this one's may not be real.", "Spin–orbit coupling takes the ground state's density of states at the Fermi level from 1.39 to 1.66 per eV per atom. So large a change may come from a sharp peak, and is then unreliable.", "Spin–orbit coupling takes the ground state's largest spin moment from 0.51 to 0.35 μB."]}, "run_times": {"this_property": ["r²SCAN single point with band energies, 42 runs (6 atoms, 972 k-points, spin-polarised): from 17 s (bands at 320 k-points) to 32 s (bands at 594 k-points) on 16 vCPUs (AMD EPYC), summing to 17 min.", "BoltzTraP2, band interpolation and Boltzmann transport, 3 runs (6 atoms): from 55 s (19 bands, 256 irreducible k-points) to 83 s (20 bands, 654 irreducible k-points) on 4 vCPUs (Intel Xeon), summing to 3.4 min.", "BoltzTraP2, band interpolation and Boltzmann transport, 2 runs (6 atoms, 20 bands): 1.9 min (4,906 irreducible k-points) and 11 min (14,274 irreducible k-points) on 32 vCPUs (AMD EPYC).", "Together these used 12 vCPU-hours."]}}